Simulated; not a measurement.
{"formula": "Cs2LiEuI6", "space_group": "Fm-3m", "property": "magnetic ground state among collinear orders", "method": {"name": "r²SCAN+rVV10", "program": "dft", "known_error": "On compounds whose moments are Eu's in our tests, it told rightly whether a magnet has a net moment or is an antiferromagnet in 40 of 65, gave a net moment to 25 of the 51 antiferromagnets, and gave moments to all 6 that have no magnetic order. Its competing phases and elements may have used any of our builds. Put on one zero, their energies agreed within 0.13 meV per atom in nine of ten, but about one magnetic run in fifty ended in another state."}, "notes": ["The moments are spins alone, and a site's is that within a sphere whose radius is about 0.4 of its atom's shortest bond.", "The values with spin–orbit coupling rest on a further run, with no atom moved and the spins started along c. All the others leave it out.", "The polarisation is averaged over about 0.1 eV.", "r²SCAN can make the volume of a compound of divalent Eu 5% too small."], "caution": "Some of these results are doubtful; see the notes after them.", "values": {"magnetic_order": "ferromagnetic", "kind_of_order_is_decided_in_this_method": true, "net_moment_μB_per_formula_unit": 6.02, "magnetisation_T": 0.16, "site_moments_μB": {"Eu": 6.46, "I": -0.06}, "spin_polarisation_at_fermi_level_percent": 76, "with_spin_orbit": {"sizes_of_spin_moments_μB": {"Eu": 6.45}, "net_spin_moment_μB_per_formula_unit": 6.15}, "without_it_on_the_same_k_points": {"sizes_of_spin_moments_μB": {"Eu": 6.46}, "net_spin_moment_μB_per_formula_unit": 6.03}, "list_of_orders_from_another_structure_or_filling": [{"order": "parallel spins", "energy_meV_per_magnetic_atom": 0}, {"order": "spins opposed in 1/3 of the Eu–Eu pairs at 8.39 Å", "energy_meV_per_magnetic_atom": 5.0}, {"order": "spins opposed in all of the Eu–Eu pairs at 8.39 Å", "energy_meV_per_magnetic_atom": 10.8}]}, "structure": {"cell": {"a": 11.958}, "sites": [["Cs", "8c", 0.25, 0.25, 0.25], ["Li", "4a", 0, 0, 0], ["Eu", "4b", 0.5, 0.5, 0.5], ["I", "24e", 0.243, 0, 0]], "relaxed_in": "r²SCAN+rVV10", "starting_structure": "a guess, made by putting other elements into another crystal's structure, and relaxing or resizing it with learned potentials"}, "ground_state": {"method": "r²SCAN+rVV10", "program": "dft", "energy_above_hull_meV_per_atom": 13}, "notes_on_the_results": {"notes": ["By their coarse meshes of k-points, the list's energies can be several meV off.", "The runs in the list of orders had another structure, spin state or filling of the orbitals than the ground state, so their energies don't measure the coupling of its spins.", "This is the lowest state found from ten collinear starts. The list's distances and energies, per Eu, are from rougher runs with fewer k-points, on one structure close to the final one. With the two compared states relaxed and with the full k-points, the best other state lies 4.5 meV per Eu higher.", "Parallel spins gain 53 meV per Eu on leaving the crystal's symmetry, under which the electrons share a degenerate level's orbitals equally. That comes from filling some of those orbitals rather than others, together with the distortion, and mostly from the filling if the atoms hardly move.", "A distortion to a lower symmetry strains the crystal by up to 1.5%, which is averaged out in the structure that is given.", "The minority spin has a gap of 4.29 eV, with the Fermi level within 0.05 eV of its lower edge. r²SCAN puts europium's filled 4f states too high, which often closes a gap, and then makes its magnetic order and spin polarisation unreliable. In that functional the crystal's electrons nearly fill whole bands, so the real one may well be a semiconductor.", "r²SCAN+rVV10 can choose the wrong magnetic order in a metal."]}}